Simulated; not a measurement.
{"property": "wetting of a surface by a metal: the energies of its first pseudomorphic layers", "metal": "Pt", "substrate": "bare WC(0001), ending in W", "series": ["Whole layers on bare WC(0001), ending in W, by the metal", "Whole layers of Pt, by the substrate"], "slab": "The slab was cut from the bulk crystal, with 7 atomic layers, and W outermost on both sides. The lowest 3 are held at the bulk's places. Its cell has 7 atoms.", "method": "Plane-wave PAW DFT, with a dipole correction, a 16×16 k-mesh and 0.15 eV of Gaussian smearing, from which the energies are extrapolated to none. r²SCAN+rVV10 (cutoff 570 eV) chose the structures. PBEsol (420 eV), rev-vdW-DF2 (420 eV) and RPBE (420 eV) relaxed those again wherever they give a value, with no wider search. All are on r²SCAN+rVV10's lattice. In the DFT code each final energy had a search for lower electronic states with collinear spins, which doesn't try every magnetic order. There is no spin–orbit, zero-point or thermal term, and no vibrations were calculated. The free atom is in each method's lowest state, which needn't be the real atom's.", "search": "Each layer has one atom in the face's smallest cell. It was relaxed from several symmetric places on each of the lowest stacks so far. Each method then relaxed the best again from a shifted start with no symmetry, while the other places may be saddles. The face's smallest cell allows nothing with a longer period, such as a slightly denser or looser layer, a dislocation, a ripple, or an alloy or antiferromagnetic order within a layer, any of which could lie lower. The clean face is unreconstructed too, which favours wetting where the real one reconstructs.", "definitions": "A layer's energy is the best stack's with it less the best without it, for each atom, over the unstrained bulk metal. If the first is negative, a whole layer is lower than large islands on this bare surface, so the metal wets it in equilibrium. If it's positive, this pseudomorphic layer alone doesn't wet.", "known_errors": "This method missed our own mark against measurements. In r²SCAN+rVV10 the first layer's sign gave the observed growth in 29 of 35 pairs, and wrongly said 'wets' in 1 and 'does not wet' in 5, while guessing that metals alone are wetted gets 29. Most of the latter misses are cobalt's. Real growth needn't be in equilibrium, and no nitride or carbide was among those pairs. On twelve of their own faces, metals' layers, which should be zero, were within 0.04 eV of it (about 1% of their cohesive energies). The smallest cell can hold a layer that isn't stable. ", "doubts": ["Some of these results are doubtful; see the notes after them."], "layers'_energies_over_the_bulk_metal_eV": {"layer 1": {"r²SCAN+rVV10": -1.08, "PBEsol": -1.07, "rev-vdW-DF2": -1.09, "RPBE": -1.08}, "layer 2": {"r²SCAN+rVV10": -0.11, "PBEsol": -0.08, "rev-vdW-DF2": -0.14, "RPBE": -0.21}, "layer 3": {"r²SCAN+rVV10": 0.32, "PBEsol": 0.31, "rev-vdW-DF2": 0.28, "RPBE": 0.26}}, "agreement_on_the_sign": {"layer 1": "all 4 methods agree", "layer 2": "all 4 methods agree", "layer 3": "all 4 methods agree"}, "first_layer's_change_of_the_surface_energy_J_per_m2": {"r²SCAN+rVV10": -2.36, "PBEsol": -2.35, "rev-vdW-DF2": -2.39, "RPBE": -2.37}, "first_layer's_binding_against_free_atoms_eV": {"r²SCAN+rVV10": 7.19, "PBEsol": 7.49, "rev-vdW-DF2": 6.99, "RPBE": 5.91}, "free_atom's_unpaired_electrons": {"r²SCAN+rVV10": 2.0, "PBEsol": 2.0, "rev-vdW-DF2": 2.0, "RPBE": 2.0}, "bulk_metal_cohesive_energy_eV": {"r²SCAN+rVV10": 6.11, "PBEsol": 6.41, "rev-vdW-DF2": 5.9, "RPBE": 4.83}, "in_r²SCAN+rVV10": {"surface_cell_ang": [[2.518, 1.454], [-2.518, 1.454]], "bulk_metal": "fcc, with a = 3.926 Å", "principal_strains_of_the_layers_percent": {"against its own fcc (111)": [4.7, 4.7]}, "clean_slab": {"work_function_eV": 5.12}, "with 1 layer": {"neighbours_beneath_from_the_first_layer_up": ["3 W at 2.67 Å, and straight above C at a depth of 3.46 Å"], "top_layer's_other_places_over_this_one_eV": {"3 W at 2.72 Å": 0.3}, "bader_charges_from_the_first_layer_up_e": [-0.51], "Hirshfeld_moments_from_the_first_layer_up_muB": [0.29], "top_layer's_d_band_centre_within_-10_to_8_eV_of_the_Fermi_level_eV": -2.97, "work_function_eV": 4.89, "atoms_ang": ["W 0.000 0.000 2.000", "C -0.839 1.454 3.416", "W 0.000 0.000 4.833", "C -0.839 1.453 6.250", "W 0.000 0.000 7.668", "C -0.840 1.453 9.092", "W 0.000 -0.001 10.478", "Pt 1.678 -0.001 12.557"]}, "with 2 layers": {"neighbours_beneath_from_the_first_layer_up": ["3 W at 2.67 Å, and straight above C at a depth of 3.47 Å", "3 Pt at 2.83 Å"], "bader_charges_from_the_first_layer_up_e": [-0.37, -0.13], "Hirshfeld_moments_from_the_first_layer_up_muB": [0.0, 0.0], "top_layer's_d_band_centre_within_-10_to_8_eV_of_the_Fermi_level_eV": -1.92, "work_function_eV": 5.75, "atoms_ang": ["W 0.000 0.000 2.000", "C -0.839 1.454 3.416", "W 0.000 0.000 4.833", "C -0.839 1.453 6.248", "W 0.000 -0.001 7.669", "C -0.840 1.452 9.090", "W -0.001 -0.002 10.479", "Pt 1.677 -0.003 12.559", "Pt 3.355 -0.004 14.837"]}, "with 3 layers": {"neighbours_beneath_from_the_first_layer_up": ["3 W at 2.68 Å, and straight above C at a depth of 3.48 Å", "3 Pt at 2.81 Å, and straight above W at a depth of 4.35 Å", "3 Pt at 2.74 Å"], "bader_charges_from_the_first_layer_up_e": [-0.43, -0.01, -0.05], "Hirshfeld_moments_from_the_first_layer_up_muB": [0.03, 0.28, 0.35], "top_layer's_d_band_centre_within_-10_to_8_eV_of_the_Fermi_level_eV": -2.11, "work_function_eV": 5.76, "atoms_ang": ["W 0.000 0.000 2.000", "C -0.839 1.454 3.416", "W 0.000 0.000 4.833", "C -0.839 1.453 6.249", "W 0.000 0.000 7.670", "C -0.839 1.453 9.090", "W 0.000 0.000 10.479", "Pt 1.678 0.000 12.573", "Pt 5.036 0.000 14.826", "Pt 8.393 0.000 16.996"]}}, "notes_on_the_results": {"doubts": ["The program questioned the state or energy of the free atom in PBEsol (fractionally_occupied_shell) and the free atom in rev-vdW-DF2 (fractionally_occupied_shell)."]}, "run_times": ["r²SCAN+rVV10 relaxation of a clean slab (7 atoms): 46 s on 16 vCPUs (AMD EPYC).", "r²SCAN+rVV10 relaxation of whole layers, with the search for lower states, in the DFT code, 22 runs (8 to 10 atoms): 221 to 884 s each on 8 vCPUs (AMD EPYC).", "r²SCAN+rVV10 relaxation of whole layers from a shifted start, with no symmetry, in the DFT code, 3 runs (8 to 10 atoms): 77 to 141 s each on 8 vCPUs (AMD EPYC).", "PBEsol relaxation of a clean slab (7 atoms): 4 s on 16 vCPUs (AMD EPYC).", "PBEsol relaxation of whole layers, with the search for lower states, in the DFT code, 3 runs (8 to 10 atoms): 72 to 154 s each on 8 vCPUs (AMD EPYC).", "PBEsol relaxation of whole layers from a shifted start, with no symmetry, in the DFT code, 3 runs (8 to 10 atoms): 28 to 37 s each on 8 vCPUs (AMD EPYC).", "rev-vdW-DF2 relaxation of a clean slab (7 atoms): 7 s on 16 vCPUs (AMD EPYC).", "rev-vdW-DF2 relaxation of whole layers, with the search for lower states, in the DFT code, 3 runs (8 to 10 atoms): 79 to 159 s each on 8 vCPUs (AMD EPYC).", "rev-vdW-DF2 relaxation of whole layers from a shifted start, with no symmetry, in the DFT code, 3 runs (8 to 10 atoms): 31 to 53 s each on 8 vCPUs (AMD EPYC).", "RPBE relaxation of a clean slab (7 atoms): 4 s on 16 vCPUs (AMD EPYC).", "RPBE relaxation of whole layers, with the search for lower states, in the DFT code, 3 runs (8 to 10 atoms): 97 to 207 s each on 8 vCPUs (AMD EPYC).", "RPBE relaxation of whole layers from a shifted start, with no symmetry, in the DFT code, 3 runs (8 to 10 atoms): 33 to 50 s each on 8 vCPUs (AMD EPYC).", "r²SCAN+rVV10 single point of a clean slab, with the search for lower states, in the DFT code (7 atoms): 57 s on 16 vCPUs (AMD EPYC).", "r²SCAN+rVV10 states of a free atom in the DFT code (1 atoms): 323 s on 8 vCPUs (AMD EPYC).", "r²SCAN+rVV10 relaxation of a bulk metal in the DFT code (1 atoms): 10 s on 8 vCPUs (AMD EPYC).", "PBEsol single point of a clean slab, with the search for lower states, in the DFT code (7 atoms): 22 s on 16 vCPUs (AMD EPYC).", "PBEsol states of a free atom in the DFT code (1 atoms): 16 s on 8 vCPUs (AMD EPYC).", "PBEsol relaxation of a bulk metal in the DFT code (1 atoms): 7 s on 8 vCPUs (AMD EPYC).", "rev-vdW-DF2 single point of a clean slab, with the search for lower states, in the DFT code (7 atoms): 25 s on 16 vCPUs (AMD EPYC).", "rev-vdW-DF2 states of a free atom in the DFT code (1 atoms): 41 s on 8 vCPUs (AMD EPYC).", "rev-vdW-DF2 relaxation of a bulk metal in the DFT code (1 atoms): 9 s on 8 vCPUs (AMD EPYC).", "RPBE single point of a clean slab, with the search for lower states, in the DFT code (7 atoms): 21 s on 16 vCPUs (AMD EPYC).", "RPBE states of a free atom in the DFT code (1 atoms): 24 s on 8 vCPUs (AMD EPYC).", "RPBE relaxation of a bulk metal in the DFT code (1 atoms): 8 s on 8 vCPUs (AMD EPYC)."]}